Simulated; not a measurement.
{"formula": "PbAl2(SeO3)4", "space_group": "P1", "property": "effective masses", "method": {"name": "r²SCAN without spin–orbit coupling or phonons, as the bare bands' conductivity masses, averaged over each edge's carriers at 300 K", "program": "The DFT code and BoltzTraP2 26.3.1"}, "notes": ["A carrier's mass is the harmonic mean over directions.", "The distance to the next band is the least at one k-point, among the states within 0.1 eV of the edge.", "Spin–orbit coupling on its heavy atoms can change the masses markedly.", "Coordinates of k are in the reciprocal axes of the conventional cell.", "The remaining notes are on the crystal's structure and ground state.", "The gap in r²SCAN is typically 20 to 30% too narrow, by our tests.", "With spin–orbit coupling a gap in r²SCAN is usually too narrow, so it needn't be nearer the real one than the gap without."], "caution": "Some of these results are doubtful; see the notes after them.", "values": {"electron_mass_mₑ": 1.4, "electron_masses_by_direction_mₑ": {"at 27° from [110]": 0.83, "at 12° from [1−11]": 1.3, "at 16° from [011]": 6.4}, "electron_density_of_states_mass_mₑ": 2.8, "effective_density_of_conduction_states_at_300_K_per_cm3": 1.2e+20, "conduction_bottom_at": "near k = (0.22, 0.39, −0.52)", "distance_to_the_next_conduction_band_eV": 0.34, "hole_mass_mₑ": 3.4, "hole_masses_by_direction_mₑ": {"at 19° from b": 1.8, "at 21° from a": 4.8, "at 19° from [111]": 7.3}, "hole_density_of_states_mass_mₑ": 3.7, "effective_density_of_valence_states_at_300_K_per_cm3": 1.8e+20, "valence_top_at": "zone-boundary point k = (0, 0.5, −0.5)", "distance_to_the_next_valence_band_eV": 0.12}, "structure": {"cell": {"a": 5.118, "b": 6.633, "c": 7.56, "alpha": 93.7, "beta": 91.05, "gamma": 94.69}, "sites": [["Pb", "1a", -0.0053, -0.0006, 0.0008], ["Al", "1a", 0.0765, 0.9873, 0.4883], ["Al", "1a", 0.5768, 0.4879, 0.9863], ["Se", "1a", 0.0647, 0.4347, 0.7331], ["Se", "1a", 0.0938, 0.5408, 0.2418], ["Se", "1a", 0.56, 0.7785, 0.6519], ["Se", "1a", 0.5838, 0.1944, 0.3239], ["O", "1a", 0.0666, 0.7081, 0.4154], ["O", "1a", 0.0871, 0.2677, 0.5576], ["O", "1a", 0.2518, 0.343, 0.8977], ["O", "1a", 0.2877, 0.0595, 0.2912], ["O", "1a", 0.3663, 0.9707, 0.6401], ["O", "1a", 0.4072, 0.6001, 0.1827], ["O", "1a", 0.524, 0.7317, 0.871], ["O", "1a", 0.6435, 0.2468, 0.1074], ["O", "1a", 0.7555, 0.3666, 0.798], ["O", "1a", 0.7861, 0.0041, 0.33], ["O", "1a", 0.8593, 0.9142, 0.6775], ["O", "1a", 0.9074, 0.6347, 0.0761]], "relaxed_in": "r²SCAN", "starting_structure": "a guess, made by putting other elements into another crystal's structure, and relaxing or resizing it with learned potentials"}, "ground_state": {"method": "r²SCAN", "program": "dft", "energy_above_hull_meV_per_atom": 0, "magnetic_order": "none"}, "notes_on_the_results": {"on_the_method": {"known_error": "We have no test on bands as narrow as its holes', whose masses depend strongly on the functional, and whose real carriers often hop as small polarons."}}, "run_times": {"this_property": ["r²SCAN single point with band energies, 5 runs (19 atoms, 40 k-points): from 20 s (bands at 297 k-points) to 33 s (bands at 267 k-points) on 16 vCPUs, summing to 2.3 min.", "r²SCAN single point with band energies (19 atoms, 40 k-points, bands at 1 k-point): 32 s on 4 vCPUs (Intel Xeon).", "BoltzTraP2, band interpolation and Boltzmann transport (19 atoms, 5 bands, 630 irreducible k-points): 8 s on 4 vCPUs (AMD EPYC).", "Together these used 40 vCPU-minutes."]}}